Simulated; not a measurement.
{"material": "Pm-3m SrTiO₃(110) on R-3c PrAlO₃(10-14)", "family": "junctions of semiconductors and insulators", "design": {"substrate": "PrAlO3", "film": "SrTiO3", "fit": 1}, "method": "One abrupt interface between two stoichiometric slabs in vacuum, at 0 K, with the film strained to the substrate. Indices are on the axes of each space group's standard setting. Each crystal was relaxed beforehand in r²SCAN+rVV10 in VASP. The learned potential PET-MAD ranked its faces and endings, and with D3 chose the arrangement, and but for magnetic metals and some other magnets set the film's thinning and inner displacements and each slab's far face, which DFT holds as they are. r²SCAN+rVV10 in our DFT code (PAW, 480 eV, dipole correction) relaxed up to 6 Å on each side of the interface, and the same atoms of each slab alone, for up to three pairs of endings. The values are those of the pair with the highest work of separation less the cost of its two cuts, which is the potential's less what the bare slabs gain in DFT. Band edges are those of the unstrained bulk crystals in HSE06, plus any spin–orbit shift from r²SCAN in VASP, lined up by the atoms' potentials in each slab's middle, and followed to the interface along any field there.", "check_against_measurements": {"summary": "The valence offsets were compared with published measurements on 103 pairs, whatever face was measured, and the conduction offsets on 40, many of them derived from measured gaps. They were 0.91 and 0.93 eV off (root mean square). Half of the valence offsets were within 0.38 eV, but 19 missed by over 1 eV, and the worst by 3.9 eV. Sorted afterwards, those with a face that is said to be made neutral by a partly filled plane, or with a warning of a field, did no better than predicting no change, and those with a gap of over 6 eV were about 1.2 eV off. The work and the dipole are unchecked. About a fifth of the library was added after this comparison: most of its magnets, ordered alloys and semimetals, every crystal of over 24 atoms, and those with Pr, Nd or a noble gas.", "properties": {"valence offset": {"bar": "missed, with a mean error in a change of 0.92 eV, against a bar of 0.35 and 1.76 for predicting no change", "least_change_taken_as_resolved": "0.95 eV"}, "conduction offset": {"bar": "missed, with a mean error in a change of 0.70 eV, against a bar of 0.35 and 1.42 for predicting no change", "least_change_taken_as_resolved": "0.95 eV"}}}, "warnings": ["The 4f electrons of Pr are held in the core, as for a trivalent atom, by pslibrary's PAW files with an added f projector that was set by agreement with VASP.", "In real PrAlO₃, 4f levels can lie inside this gap, which may then be narrower by over 1 eV, with a higher valence edge, and neither code has them.", "Nothing tests how far the two crystals would react in time, or whether this interface could be grown. Other faces, endings or oxygen contents can give very different values."], "caution": "Some of these results are doubtful; see the notes after them.", "substrate": {"formula": "PrAlO3", "space_group": "R-3c", "lattice_lengths_A": [5.335, 5.335, 12.949], "face": "(10-14)", "cells_in_the_ending": 1, "outer_planes_before_relaxing": "O₂, Pr₂Al₂O₂ at 1.2 Å, O₄ at 2.5 Å (the cut goes through a plane of O₄, and leaves it partly filled, with O₂)", "on_the_relaxed_bare_face": "each element's outermost atom lies at a depth of 0.0 Å for O, 1.0 Å for Pr and 1.1 Å for Al", "hse06_gap_eV": 5.44, "r2scan_rvv10_gap_without_spin_orbit_coupling_eV": 4.48, "spin_orbit_coupling_included": true, "bare_ionisation_energy_eV": 7.9, "bare_electron_affinity_eV": 2.45}, "film": {"formula": "SrTiO3", "space_group": "Pm-3m", "lattice_lengths_A": [3.902, 3.902, 3.902], "face": "(110)", "cells_in_the_ending": 1, "outer_planes_before_relaxing": "O, SrTiO at 1.4 Å, O₂ at 2.8 Å (the cut goes through a plane of O₂, and leaves it partly filled, with O)", "on_the_relaxed_bare_face": "each element's outermost atom lies at a depth of 0.0 Å for O, 1.0 Å for Ti and 1.1 Å for Sr", "note": "The lattice lengths are the unstrained crystal's, and the bare levels the strained film's.", "hse06_gap_eV": 3.34, "r2scan_rvv10_gap_without_spin_orbit_coupling_eV": 2.27, "spin_orbit_coupling_included": true, "bare_ionisation_energy_eV": 7.56, "bare_electron_affinity_eV": 4.22}, "fit": "2 cells of SrTiO₃(110) on 1 of PrAlO₃(10-14), with [1-10] along [1-210], in 40.1 Å² and 140 atoms; the film is strained by −3.3% and −3.6% in the plane and +2.3% along its normal", "values": {"valence_offset_eV": 0.07, "conduction_offset_eV": -2.04, "work_of_separation_J_per_m2": 3.36, "shortest_distance_across_A": 1.88, "interface_dipole_eV": -0.27, "alignment": "between types I and II, as the two valence edges are nearly level"}, "standard_errors": {}, "definitions": {"valence_offset_eV": "The film's valence edge less the substrate's.", "conduction_offset_eV": "The film's conduction edge less the substrate's.", "work_of_separation_J_per_m2": "The energy to part the interface into two relaxed slabs, with the film still strained.", "shortest_distance_across_A": "The shortest distance between an atom of the substrate and one of the film.", "interface_dipole_eV": "How far joining raises the film's levels against the substrate's, from where a common vacuum level puts them."}, "search": ["the learned potential PET-MAD, with D3's dispersion, relaxed 32 placings, and has a work of separation of 3.49 J/m² for this one", "PrAlO₃ ends, before relaxing and in one cell of its face, in O₂, Pr₂Al₂O₂ at 1.2 Å, O₄ at 2.5 Å (the cut goes through a plane of O₄, and leaves it partly filled, with O₂)", "SrTiO₃ ends, before relaxing and in one cell of its face, in O, SrTiO at 1.4 Å, O₂ at 2.8 Å (the cut goes through a plane of O₂, and leaves it partly filled, with O)", "the potential has no spin, and was given La in place of Pr"], "other_endings": [], "bonding": "shortest distance across 1.88 Å (O–Al, the film's atom first); contacts within 1.17 times their covalent radii and 0.7 Å of both atoms' shortest: O–Al 5.0 per nm² at 1.88–1.89 Å, Ti–O 5.0 per nm² at 1.92–1.95 Å, O–Pr 7.5 per nm² at 2.50–2.75 Å, Sr–O 7.5 per nm² at 2.56–2.81 Å", "structure": {"cell_A": [[5.335, 0.0, 0.0], [0.0, 7.522, 0.0], [0.0, 0.0, 51.2]], "symbols": "O O Pr Pr Al Al O O O O O O Pr Pr Al Al O O O O O O Pr Pr Al Al O O O O O O Pr Pr Al Al O O O O O O Pr Pr Al Al O O O O O O Pr Pr Al Al O O O O O O Pr Pr Al Al O O O O O Sr Ti O O O Sr Ti O O O Sr Ti O O O Sr Ti O O O Sr Ti O O O Sr Ti O O O Sr Ti O O O Sr Ti O O O Sr Ti O O O Sr Ti O O O Sr Ti O O O Sr Ti O O O Sr Ti O O O Sr Ti O O", "substrate_atoms": 70, "positions_from_the_learned_potential_A": [[1.67, 3.67, 6.73], [3.66, 7.43, 6.73], [2.66, 1.77, 7.68], [2.68, 5.53, 7.68], [5.12, 7.42, 7.82], [0.21, 3.66, 7.82], [0.04, 1.77, 7.7], [5.29, 5.53, 7.69], [3.9, 3.61, 8.84], [1.43, 7.37, 8.84], [4.14, 7.47, 9.33], [1.19, 3.7, 9.33], [5.32, 5.53, 10.44], [0.01, 1.77, 10.44], [2.67, 3.66, 10.42], [2.66, 7.42, 10.42], [2.77, 5.54, 10.42], [2.57, 1.78, 10.42], [1.21, 7.33, 11.63], [4.12, 3.57, 11.63], [1.46, 3.77, 11.91], [3.87, 0.01, 11.91], [2.67, 1.79, 13.1], [2.67, 5.55, 13.1], [-0.0, 7.43, 13.1], [0.0, 3.67, 13.1], [0.22, 1.79, 13.1], [5.11, 5.55, 13.1], [3.89, 3.52, 14.32], [1.44, 7.29, 14.32], [4.11, 0.08, 14.54], [1.22, 3.84, 14.54], [-0.0, 5.57, 15.75], [0.0, 1.81, 15.75], [2.67, 3.69, 15.75], [2.67, 7.45, 15.75], [2.89, 5.57, 15.75], [2.45, 1.81, 15.75], [1.22, 7.31, 16.97], [4.11, 3.55, 16.97], [1.44, 3.86, 17.19], [3.89, 0.1, 17.19], [2.67, 1.83, 18.41], [2.67, 5.6, 18.41], [-0.0, 7.48, 18.41], [-0.0, 3.72, 18.41], [0.22, 1.83, 18.41], [5.11, 5.6, 18.41], [3.93, 3.59, 19.65], [1.41, 7.36, 19.65], [4.08, 0.08, 19.81], [1.25, 3.84, 19.81], [5.33, 5.61, 21.1], [0.0, 1.85, 21.09], [2.66, 3.72, 21.06], [2.67, 7.48, 21.06], [2.82, 5.6, 21.05], [2.52, 1.84, 21.07], [1.29, 7.38, 22.34], [4.05, 3.64, 22.34], [1.4, 3.83, 22.46], [3.94, 0.05, 22.46], [2.66, 1.85, 23.72], [2.67, 5.61, 23.73], [5.33, 7.49, 23.74], [0.0, 3.73, 23.74], [0.13, 1.85, 23.68], [5.21, 5.61, 23.71], [1.3, 3.79, 25.11], [1.37, 7.43, 25.02], [4.36, 3.73, 44.47], [0.08, 1.85, 43.31], [2.94, 3.73, 43.47], [2.48, 1.86, 43.68], [1.27, 3.74, 42.03], [3.89, 3.73, 41.9], [2.7, 1.85, 40.52], [0.07, 3.73, 40.58], [5.31, 1.85, 40.58], [4.01, 3.73, 39.16], [1.34, 3.73, 39.16], [0.0, 1.85, 37.74], [2.67, 3.73, 37.74], [2.67, 1.85, 37.74], [1.34, 3.73, 36.33], [4.01, 3.73, 36.33], [2.67, 1.85, 34.92], [0.0, 3.73, 34.92], [0.0, 1.85, 34.92], [4.01, 3.73, 33.51], [1.34, 3.73, 33.51], [0.0, 1.85, 32.1], [2.67, 3.73, 32.1], [2.67, 1.85, 32.1], [1.33, 3.74, 30.69], [4.0, 3.7, 30.67], [2.67, 1.85, 29.29], [0.0, 3.74, 29.28], [0.07, 1.85, 29.24], [4.03, 3.7, 27.85], [1.37, 3.81, 27.9], [5.33, 1.85, 26.46], [2.66, 3.73, 26.47], [2.57, 1.85, 26.45], [3.96, 3.63, 25.02], [4.36, 7.49, 44.47], [0.08, 5.62, 43.31], [2.94, 7.5, 43.47], [2.48, 5.62, 43.68], [1.27, 7.5, 42.03], [3.89, 7.49, 41.9], [2.7, 5.61, 40.52], [0.07, 7.49, 40.58], [5.31, 5.61, 40.58], [4.01, 7.49, 39.16], [1.34, 7.49, 39.16], [0.0, 5.61, 37.74], [2.67, 7.49, 37.74], [2.67, 5.61, 37.74], [1.34, 7.49, 36.33], [4.01, 7.49, 36.33], [2.67, 5.61, 34.92], [0.0, 7.49, 34.92], [0.0, 5.61, 34.92], [4.01, 7.49, 33.51], [1.34, 7.49, 33.51], [0.0, 5.61, 32.1], [2.67, 7.49, 32.1], [2.67, 5.61, 32.1], [1.35, 7.48, 30.67], [4.02, 0.0, 30.7], [2.67, 5.62, 29.3], [0.0, 7.49, 29.28], [5.28, 5.61, 29.3], [3.97, 0.01, 27.9], [1.32, 7.41, 27.85], [0.01, 5.61, 26.46], [2.67, 7.49, 26.47], [2.77, 5.61, 26.38], [4.04, 0.06, 25.11]], "relaxed_positions_A": [[1.67, 3.67, 6.73], [3.66, 7.43, 6.73], [2.66, 1.77, 7.68], [2.68, 5.53, 7.68], [5.12, 7.42, 7.82], [0.21, 3.66, 7.82], [0.04, 1.77, 7.7], [5.29, 5.53, 7.69], [3.9, 3.61, 8.84], [1.43, 7.37, 8.84], [4.14, 7.47, 9.33], [1.19, 3.7, 9.33], [5.32, 5.53, 10.44], [0.01, 1.77, 10.44], [2.67, 3.66, 10.42], [2.66, 7.42, 10.42], [2.77, 5.54, 10.42], [2.57, 1.78, 10.42], [1.21, 7.33, 11.63], [4.12, 3.57, 11.63], [1.46, 3.77, 11.91], [3.87, 0.01, 11.91], [2.67, 1.79, 13.1], [2.67, 5.55, 13.1], [0.0, 7.43, 13.1], [0.0, 3.67, 13.1], [0.22, 1.79, 13.1], [5.11, 5.55, 13.1], [3.89, 3.52, 14.32], [1.44, 7.29, 14.32], [4.11, 0.08, 14.54], [1.22, 3.84, 14.54], [0.0, 5.57, 15.75], [0.0, 1.81, 15.75], [2.67, 3.69, 15.75], [2.67, 7.45, 15.75], [2.89, 5.57, 15.75], [2.45, 1.81, 15.75], [1.22, 7.31, 16.97], [4.11, 3.55, 16.97], [1.44, 3.86, 17.19], [3.89, 0.1, 17.19], [2.67, 1.83, 18.41], [2.67, 5.6, 18.41], [0.0, 7.48, 18.41], [0.0, 3.72, 18.41], [0.22, 1.83, 18.41], [5.11, 5.6, 18.41], [3.9, 3.56, 19.63], [1.43, 7.33, 19.64], [4.1, 0.12, 19.84], [1.23, 3.88, 19.84], [5.34, 5.62, 21.07], [-0.0, 1.86, 21.07], [2.66, 3.74, 21.06], [2.67, 7.49, 21.06], [2.89, 5.61, 21.05], [2.45, 1.85, 21.07], [1.26, 7.34, 22.31], [4.08, 3.6, 22.3], [1.43, 3.91, 22.48], [3.9, 0.12, 22.48], [2.66, 1.88, 23.69], [2.68, 5.64, 23.7], [5.33, 7.51, 23.72], [0.01, 3.75, 23.72], [0.21, 1.87, 23.65], [5.13, 5.63, 23.69], [1.27, 3.86, 25.12], [1.4, 7.41, 24.97], [4.37, 3.76, 44.46], [0.09, 1.88, 43.3], [2.95, 3.76, 43.45], [2.49, 1.88, 43.67], [1.27, 3.76, 42.01], [3.89, 3.76, 41.88], [2.7, 1.88, 40.51], [0.07, 3.76, 40.56], [5.32, 1.88, 40.56], [4.01, 3.76, 39.14], [1.34, 3.76, 39.14], [0.01, 1.88, 37.73], [2.68, 3.76, 37.73], [2.68, 1.88, 37.73], [1.34, 3.76, 36.32], [4.01, 3.76, 36.32], [2.68, 1.88, 34.9], [0.01, 3.76, 34.9], [0.01, 1.88, 34.9], [4.01, 3.76, 33.49], [1.34, 3.76, 33.49], [0.01, 1.88, 32.08], [2.68, 3.76, 32.08], [2.68, 1.88, 32.08], [1.33, 3.78, 30.69], [4.0, 3.72, 30.66], [2.68, 1.89, 29.28], [0.01, 3.77, 29.26], [0.08, 1.88, 29.22], [4.04, 3.71, 27.82], [1.39, 3.87, 27.9], [5.33, 1.89, 26.45], [2.66, 3.76, 26.44], [2.53, 1.88, 26.44], [3.94, 3.6, 24.97], [4.37, 7.52, 44.46], [0.09, 5.64, 43.3], [2.95, 7.52, 43.45], [2.49, 5.64, 43.67], [1.27, 7.52, 42.01], [3.89, 7.52, 41.88], [2.7, 5.64, 40.51], [0.07, 7.52, 40.56], [5.32, 5.64, 40.56], [4.01, 7.52, 39.14], [1.34, 7.52, 39.14], [0.01, 5.64, 37.73], [2.68, 7.52, 37.73], [2.68, 5.64, 37.73], [1.34, 7.52, 36.32], [4.01, 7.52, 36.32], [2.68, 5.64, 34.9], [0.01, 7.52, 34.9], [0.01, 5.64, 34.9], [4.01, 7.52, 33.49], [1.34, 7.52, 33.49], [0.01, 5.64, 32.08], [2.68, 7.52, 32.08], [2.68, 5.64, 32.08], [1.36, 7.51, 30.66], [4.03, 0.04, 30.69], [2.68, 5.65, 29.29], [0.01, 7.52, 29.26], [5.27, 5.64, 29.29], [3.96, 0.05, 27.9], [1.32, 7.42, 27.82], [0.02, 5.65, 26.44], [2.69, 7.52, 26.44], [2.82, 5.64, 26.35], [4.07, 0.14, 25.11]], "largest_force_eV_per_A": 0.017}, "notes_on_the_results": {"warnings": ["PrAlO₃'s bare levels, and so the dipole, are those of its partly filled plane, and may be far from a real surface's. So may the line-up, where the crystals hardly bond.", "In the slab of SrTiO₃, the elements' potentials have shifted from the bulk's by amounts that differ by 0.37 eV, and their mean places its edges.", "SrTiO₃'s bare levels, and so the dipole, are those of its partly filled plane, and may be far from a real surface's. So may the line-up, where the crystals hardly bond.", "The joined cell has rearranged, moving an atom of O in PrAlO₃ by 2.6 Å, and another search could end elsewhere."]}, "run_times": ["structure search with the learned potential PET-MAD and D3 (140 atoms): 485 s on 16 vCPUs (AMD EPYC).", "r²SCAN+rVV10 potentials and edges of a bulk crystal in our DFT code, 2 runs (5 to 10 atoms): 4 to 10 s each on 16 vCPUs (AMD EPYC).", "HSE06 band edges of a bulk crystal in our DFT code (10 atoms): 59 s on 16 vCPUs (AMD EPYC).", "HSE06 band edges of a bulk crystal in our DFT code (5 atoms): 5 s on 16 vCPUs (Intel Xeon).", "r²SCAN+rVV10 relaxation of a slab in our DFT code, 3 runs (70 to 140 atoms): 56 to 416 s each on 16 vCPUs (AMD EPYC).", "r²SCAN+rVV10 single point of a slab in our DFT code, 3 runs (70 to 140 atoms): 39 to 192 s each on 16 vCPUs (AMD EPYC, Intel Xeon)."]}